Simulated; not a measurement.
{"formula": "YAg(SO4)2", "space_group": "P2_1/m", "property": "elastic stiffness", "method": {"name": "r²SCAN, from the stresses under strains of about 1% with the atoms relaxed, at 0 K", "program": "dft", "known_error": "In our tests of r²SCAN on semiconductors and insulators without moments, the bulk modulus was typically 6% from the measured one (167 crystals), and the shear modulus 4%, mostly too high (57)."}, "notes": ["The constants are the independent ones, in Voigt's notation, with x along a and y in the plane of a and b.", "The first three moduli are a polycrystal's, as Hill's means of Reuss's and Voigt's bounds, and they give the sound speeds and the Debye temperature. The hydrostatic bulk modulus is a single crystal's, in the limit of zero pressure. The minimum conductivity is Cahill's estimate of what vibrations alone would carry in the same solid fully disordered, at high temperature, and isn't the crystal's.", "An elastically stable crystal can still have unstable vibrations.", "The remaining notes are on the crystal's structure and ground state.", "r²SCAN puts Cu's and Ag's filled d levels too high, so such a compound's gap is typically 0.8 to 1.5 eV too narrow, and can close."], "caution": "Some of these results are doubtful; see the notes after them.", "values": {"bulk_modulus_GPa": 47.0, "shear_modulus_GPa": 14.3, "young_modulus_GPa": 39.0, "poisson_ratio": 0.36, "elastically_stable": true, "elastic_constants_GPa": {"C11": 81.3, "C12": 33.4, "C13": 25.6, "C22": 151, "C23": 48.5, "C33": 47.0, "C44": 10.4, "C55": 18.9, "C66": 9.4, "C15": -0.7, "C25": 9.2, "C35": 8.3, "C46": 6.6}, "density_g_per_cm3": 4.04, "hydrostatic_bulk_modulus_GPa": 39.1, "bulk_modulus_bounds_GPa": [39.1, 54.9], "shear_modulus_bounds_GPa": [9.4, 19.2], "universal_anisotropy_index": 5.6, "bulk_over_shear_modulus": 3.29, "young_moduli_along_x_y_z_GPa": [65.3, 100, 26.5], "linear_compressibilities_along_x_y_z_per_TPa": [6.19, -0.69, 20.1], "longitudinal_sound_speed_km_per_s": 4.04, "transverse_sound_speed_km_per_s": 1.88, "mean_sound_speed_km_per_s": 2.12, "debye_temperature_K": 266, "minimum_lattice_thermal_conductivity_W_per_m_K": 0.77}, "structure": {"cell": {"a": 4.712, "b": 6.862, "c": 9.926, "beta": 95.3}, "sites": [["Ag", "2e", 0.1595, 0.25, 0.36], ["Y", "2e", 0.1576, 0.25, 0.8305], ["S", "2e", 0.631, 0.25, 0.0721], ["S", "2e", 0.6834, 0.25, 0.6061], ["O", "2e", 0.3157, 0.25, 0.0612], ["O", "2e", 0.3839, 0.25, 0.6395], ["O", "2e", 0.6911, 0.25, 0.4602], ["O", "2e", 0.7108, 0.25, 0.9291], ["O", "4f", 0.1623, 0.5803, 0.3263], ["O", "4f", 0.2547, 0.5759, 0.8562]], "relaxed_in": "r²SCAN", "starting_structure": "a guess, made by putting other elements into another crystal's structure, and relaxing or resizing it with learned potentials"}, "ground_state": {"method": "r²SCAN", "program": "dft", "energy_above_hull_meV_per_atom": 0, "magnetic_order": "none"}, "notes_on_the_results": {"notes": ["The crystal is so anisotropic that its polycrystal's moduli are only a rough guide."]}, "run_times": {"this_property": ["r²SCAN relaxation in a fixed cell for the elastic constants, 9 runs (24 atoms, 60 k-points): from 23 s (2 steps) to 77 s (7 steps) on 16 vCPUs (Intel Xeon), summing to 6.6 min."]}}